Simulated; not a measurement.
{"title": "Diffusion of Zn through MoP, as an interstitial", "series": ["Guests in MoP, between the sites", "Zn in conducting borides, oxides and phosphides, between the sites"], "method": "Plane-wave PAW DFT in our DFT code, in a neutral periodic cell of the ideal crystal, of fixed size, at 0 K, with no zero-point energy or spin–orbit coupling. The learned potential PET-OMat-S 1.0 proposed starting structures, and gives none of the values. r²SCAN relaxed them with quicker settings: a 2×2×2 k-mesh, a smearing of 0.2 eV, coarser grids, larger cores for a host's late metals, and plane waves that fade out around 390 eV. r²SCAN's energies are single points at those structures, on a 5×5×5 mesh (interpolated from a coarser one) with that cutoff at 450 eV and a search for lower electronic and magnetic states, and are extrapolated from a smearing of 0.1 eV to none. PBEsol, RPBE and optB86b-vdW gave single points on the coarse mesh, with spin only where r²SCAN has moments and with those structures stretched to each one's own lattice, and take r²SCAN's correction for the mesh.", "search": "The potential found 8 forms and tried 28 paths between them. r²SCAN then made 11 relaxations, screened the saddles that could matter by single points, and made 2 climbing-image elastic bands, from bent starts. No saddle's vibrations were calculated. The search lets the guest push out a host atom that stays near, but adds no other defect to the ideal crystal. This is diffusion through the perfect lattice, while in a real film grain boundaries are often much faster.", "definitions": "The migration barrier is the highest saddle of the lowest path found on which the guest can travel without end, over the defect's lowest form. The highest saddle over the guest's own element is the solution energy plus the barrier. The guest comes from hexagonal close-packed Zn. A relaxation volume is by how much the defect would swell the crystal at a fixed shape (which the bulk modulus also assumes), and directions are on the conventional cell's three axes.", "known_errors": "Interstitials' barriers in compounds haven't been checked against measurements. In tests, a final mesh 1.6 times as dense moved 9 barriers by 0.01 eV on average (0.4% of their size, and 0.03 eV at most), and 21 vacancies' formation energies by 0.03 eV on average (1.4% of their size, and 0.13 eV at most). Cells of twice the size moved 14 barriers by 0.09 eV on average (3.0% of their size, and 0.39 eV at most), and 12 vacancies' formation energies by 0.07 eV on average (2.3% of their size, and 0.29 eV at most). VASP in our DFT code's place moved 7 barriers by 0.01 eV on average (0.3% of their size, and 0.02 eV at most), and 4 vacancies' formation energies by 0.01 eV on average (0.3% of their size, and 0.02 eV at most). The search can miss a lower path or form. Of 53 routes that a test searched again, twice as hard and with other potentials, 4 ended with a saddle or a resting form over 0.1 eV lower, and 2 with one that much higher, by up to 23% of the barrier. ", "host": {"name": "MoP", "structure": "WC type", "space_group": "P-6m2 (187)", "r²SCAN lattice constants, Å": [3.236, 3.236, 3.181], "r²SCAN bulk modulus, GPa": 233, "supercell": "128 sites, at least 12.73 Å from their images", "formation energy, eV per atom": {"r²SCAN": -0.71, "PBEsol": -0.76, "RPBE": -0.63, "optB86b-vdW": -0.69}, "r²SCAN mean Bader charges, e": {"Mo": 0.81, "P": -0.81}, "r²SCAN chemical potentials, in eV from the pure elements'": {"Mo-rich": {"Mo": 0.0, "P": -1.41}, "P-rich": {"Mo": -1.41, "P": 0.0}}}, "values": {"migration barrier, eV": {"r²SCAN": 1.7, "PBEsol": 1.54, "RPBE": 1.46, "optB86b-vdW": 1.55}, "solution energy, eV": {"r²SCAN": 4.48, "PBEsol": 4.55, "RPBE": 4.59, "optB86b-vdW": 4.54}, "highest saddle over the guest's own element, eV": {"r²SCAN": 6.17, "PBEsol": 6.1, "RPBE": 6.05, "optB86b-vdW": 6.09}, "directions": "That barrier is for travel in all three dimensions.", "agreement": "r²SCAN, PBEsol, RPBE and optB86b-vdW put the migration barrier from 1.46 to 1.70 eV, a spread of 14% of r²SCAN's value."}, "rates": {"about": "Each is log₁₀ of a rate in s⁻¹, as ν exp(−E/kT) with that functional's energy. ν is 5.4 THz, the frequency in a sine-shaped well of the limiting hop's r²SCAN height, length and mass. That leaves out the entropy and the number of equivalent hops, which can add two or more decades, and an error of 0.1 eV is 0.75 decades at 400 °C.", "one interstitial's passages over the highest saddle": {"100 °C": {"r²SCAN": -10.2, "PBEsol": -8.1, "RPBE": -6.9, "optB86b-vdW": -8.2}, "400 °C": {"r²SCAN": 0.0, "PBEsol": 1.2, "RPBE": 1.8, "optB86b-vdW": 1.1}, "800 °C": {"r²SCAN": 4.8, "PBEsol": 5.5, "RPBE": 5.9, "optB86b-vdW": 5.4}}}, "the lowest form, in r²SCAN": {"form": "The guest lies off the sites, 1.87 Å from the nearest.", "guest's nearest atoms' distances, Å": {"P": [2.13, 2.13, 2.13], "Mo": [2.53, 2.53, 2.53, 2.53, 2.53, 2.53]}, "guest's Bader charge, e": -0.01, "guest's Bader volume, Å³": 9.7, "guest's moment, μB": 0.0, "relaxation volume, Å³": 14.9, "atoms around the guest (x y z from it, Å)": "P 1.84 1.07 0.00; P 0.00 -2.13 0.00; P -1.84 1.06 0.00; Mo 0.00 1.95 1.61; Mo 1.69 -0.98 1.61; Mo -1.69 -0.98 1.61; Mo 0.00 1.95 -1.61; Mo 1.69 -0.98 -1.61; Mo -1.69 -0.98 -1.61"}, "the highest saddle, in r²SCAN": {"on a hop in which": "the guest moves 1.72 Å and an atom of P moves 1.69 Å", "guest's nearest atoms' distances, Å": {"P": [2.24, 2.52, 2.67], "Mo": [2.39, 2.39, 2.51, 2.51]}, "guest's Bader charge, e": 0.12, "guest's Bader volume, Å³": 11.3, "guest's moment, μB": 0.0, "relaxation volume, Å³": 15.2, "atoms around the guest (x y z from it, Å)": "P 2.18 -0.49 0.00; Mo -0.97 1.38 -1.69; Mo -0.97 1.38 1.69; Mo 0.84 -1.71 -1.63; Mo 0.84 -1.71 1.63; P -2.49 0.38 0.00; P -0.84 -2.53 0.00; Mo 2.45 1.26 -1.60; Mo 2.45 1.26 1.60; P 0.74 0.33 -3.14; P 0.74 0.33 3.14; P -0.85 3.14 0.00; Mo -2.43 -1.52 -1.59; Mo -2.43 -1.52 1.59"}, "path": {"about": "Energies here are r²SCAN's with the quicker settings, over form A, which is the lowest with the final ones. These hops can be repeated without end, and each round advances the guest by 3.24 Å along [1 1 0] on average.", "forms": {"A": {"energy, eV": 0.0, "form": "The guest lies off the sites, 1.87 Å from the nearest."}, "B": {"energy, eV": 1.52, "form": "The guest is on a site of P, 0.34 Å from its centre. An atom of P lies off the sites, 2.14 Å from the guest."}}, "hops": [{"from": "A", "to": "B", "in which": "the guest moves 1.72 Å and an atom of P moves 1.69 Å", "top, eV": 1.68}, {"from": "B", "to": "A", "in which": "the guest moves 1.72 Å and an atom of P moves 1.69 Å", "top, eV": 1.68}]}, "run_times": ["r²SCAN relaxation of the perfect supercell, in our DFT code (128 atoms): 72 s on 16 vCPUs (AMD EPYC).", "r²SCAN single points at the full cutoff, on the fine mesh with a search for lower electronic states, and on the coarse mesh, in our DFT code (128 atoms): 1,116 s on 16 vCPUs (Intel Xeon).", "single points in PBEsol, RPBE, optB86b-vdW, in our DFT code (128 atoms): 131 s on 8 vCPUs (AMD EPYC).", "relaxations of a reference crystal or molecule in each functional, in our DFT code, 8 runs (1 to 8 atoms): 5 to 62 s each on 8 vCPUs (AMD EPYC).", "a search for forms and paths with the learned potential PET-OMat-S 1.0, which only proposes structures (129 atoms): 614 s on 8 vCPUs (AMD EPYC).", "a stretch of the search for the lowest path, which is many r²SCAN relaxations and elastic bands, in our DFT code (129 atoms): 96 s on one H100.", "r²SCAN single points at the full cutoff, on the fine mesh with a search for lower electronic states, and on the coarse mesh, in our DFT code, 3 runs (129 atoms): 33 to 40 s each on one H100.", "single points in PBEsol, RPBE, optB86b-vdW, in our DFT code (129 atoms): 20 s on one H100."]}